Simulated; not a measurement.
{"reaction": "PtCl2(CO) + Si2H6 → Pt(SiH3)2Cl2(CO)", "what": "Oxidative addition in the gas: the metal inserts into the Si–SiH3 bond of Si2H6.", "about": "One reaction of two uncharged molecules in the gas. The first is a precursor for atomic layer or chemical vapour deposition, a fragment of one or the product of its earlier exchanges, and the other a co-reactant, etchant, by-product or radical that it may meet. Such reactions run where doses overlap, and are only analogues of those on a surface. The reaction was listed by rule, so the same pair may react faster in another way, and its molecules may never have been made. Each is taken as a monomer, though some, such as BH3 and many of Al's, dimerise. Formulas show which atoms are joined, and no multiple bonds.", "method": {"program": "PySCF 2.15.1, in Gaussian basis sets with density fitting. Elements beyond Kr have scalar-relativistic core potentials, and lighter ones no relativity.", "search": "The learned potential OrbMol-v2 searched each molecule's shapes, conformers and spins. It sought the path from random guesses with the bonds half made, and by drawing the free molecules together, and followed each saddle down on both sides. Isomers of one complex are taken to interconvert freely.", "structures": "The lowest few forms of each molecule and the lowest path's saddles were relaxed in ωB97X-D3(BJ), in def2-TZVP with def2-SVP on C and H. So were that path's intermediates, and the reactants' complex and the deepest one where the potential binds them by over 34 kJ/mol, in one whole spin. That functional also gave the harmonic vibrations (by finite differences), the dipoles, the Mayer bond orders and the Hirshfeld charges, whose free atoms are spherical, spin-restricted Hartree–Fock ones.", "energies": "Single points on those structures in def2-TZVPD, with no counterpoise correction. ωB97M-V is the main method, and each molecule has the spin that is lowest in it. Open shells are unrestricted, and so is a singlet saddle, pair's complex or molecule with a partly filled d shell, where ωB97X-D3(BJ) finds that lower. Those states were tested for stability only in that functional, from which the others start. The d⁰ molecules of Cr, Ru and Os were tested too, unless a doubt says otherwise, but are taken as open shells only where all four functionals prefer that by 8 kJ/mol or more, since exact exchange favours it. Other singlet molecules are restricted and untested. r²SCAN has no exact exchange, and usually puts barriers too low. Spin–orbit coupling is left out, but for the levels of free O, OH and halogen atoms, which are from separate first-order PBE0 runs in our DFT code.", "CCSD(T)": "On restricted Hartree–Fock orbitals with a frozen core, in def2-TZVPP, plus MP2's change on going to def2-QZVPP. It isn't extrapolated to a complete basis. Transition metals' outer s and p shells, and the d shells of Ga to Br and In to I, are correlated in these valence bases with no counterpoise correction, which overbinds their saddles and complexes (by up to 26 kJ/mol, or 39%, in a few tests in MP2).", "thermal_terms": "Ideal gases at 1 bar, of rigid rotors with unscaled harmonic vibrations, each in one conformer. The entropy of modes under about 100 cm⁻¹ is damped by Grimme's formula. All the methods share these terms.", "rates": "Transition-state theory from the free reactants over each saddle, with Eckart's tunnelling. That is in series with their meeting, as hard spheres 5 Å across, and with the products' parting, by detailed balance with such a meeting (or for a single product, with its falling apart at kT/h). They're forward rates, in the limit of high pressure, with any complex in a steady state. An error of 10 kJ/mol changes one eightfold at 300 °C. The shared entropies' error can be tenfold too, and isn't in the spread."}, "known_errors": ["Against measurements on small molecules, ωB97M-V missed three of our five marks. Its reaction enthalpies are off by 7 kJ/mol on average (8%) in 27 cases with no transition metal, which passed, and by 20 (24%) in 14 with one, which missed. Its 16 rates of abstraction are off threefold on average, which passed. Its 12 other rates are off twentyfold, and their changes between like cases by 106%, which missed. The worst are its only two of transition metals: Ti(NMe2)4 with NH3 is ten million times too slow, for no known reason, and Fe(CO)4 with H2, which changes spin, 20,000 times too fast. Its 20 activation energies are off by 7 kJ/mol (42%), which missed. In that order CCSD(T), which lacks that Ti case, is off by 6%, 16%, elevenfold, eightfold and 21%. Four more cases have no calculated rate. Nearly all the rates are of silanes and germanes, and none is of Mo, W, Ru, Rh or Ir, nor of an exchange between centres, a silylation, an addition to an oxo or a transfer of O.", "In 47 random cases with a rate, most of them small, a separate search from other random starts gave one over ten times higher in 1 (2%), by 300,000 times, and over ten times lower in 2.", "DFT refines only the potential's lowest saddle for a stage, unless that fails. "], "molecules": {"PtCl2(CO)": {"spin": "singlet", "charges_e": ["Pt +0.41"], "dipole_D": 1.05, "symmetry_number": 2}, "Si2H6": {"spin": "singlet", "reacting_bonds": ["Si–Si 2.33 Å, order 0.95"], "charges_e": ["Si +0.20"], "dipole_D": 0.0, "symmetry_number": 6}, "Pt(SiH3)2Cl2(CO)": {"spin": "singlet", "reacting_bonds": ["Pt–Si 2.36 Å, order 0.74", "Pt–Si 2.35 Å, order 0.74"], "charges_e": ["Pt +0.33"], "dipole_D": 5.55, "symmetry_number": 1}}, "the_parted_bond_in_the_product": "Si–Si 2.83 Å, order 0.28", "reaction_enthalpy_at_298_K_kJ_mol": {"ωB97M-V": -175.2, "PW6B95-D3(BJ)": -167.7, "PBE0-D3(BJ)": -170.6, "r²SCAN-D4": -174.8, "CCSD(T)": -175.5, "range": "7.8 kJ/mol, 5% of their mean size", "signs": "agree"}, "of_which_zero_point_kJ_mol": 10.0, "reaction_entropy_at_298_K_J_mol_K": -170.6, "ωB97M-V_reaction_free_energy_at_1_bar_kJ_mol": {"100 °C": -111.0, "200 °C": -93.5, "300 °C": -76.1, "400 °C": -58.8}, "paths": [{"whole_spin": "singlet", "tries": 192, "path": "The lowest found. A lower one may exist.", "stages": [{"saddle_between": "the reactants' complex and the product, by descents in DFT", "imaginary_mode_cm-1": "278i", "enthalpy_over_the_free_reactants_at_298_K_kJ_mol": {"ωB97M-V": -80.6, "PW6B95-D3(BJ)": -78.4, "PBE0-D3(BJ)": -82.0, "r²SCAN-D4": -77.4, "CCSD(T)": -75.6, "range": "6.4 kJ/mol, 8% of their mean size", "signs": "agree"}, "of_which_zero_point_kJ_mol": 3.9, "entropy_at_298_K_J_mol_K": -170.9, "parting": ["Si–Si 2.45 Å, order 0.76"], "forming": ["Pt–Si 2.46 Å, order 0.36", "Pt–Si 2.64 Å, order 0.30"], "other_bonds_between_the_two": ["Pt–H 1.95 Å, order 0.19"], "charge_on_the_first_reactants_atoms_e": -0.09, "structure_Å": "Pt 0.00 0.00 0.00; C -1.22 1.30 -0.68; O -1.96 2.06 -1.07; Cl -0.83 -1.61 -1.42; Cl 0.86 1.51 1.51; Si 1.61 -1.65 0.84; H 1.71 -3.00 0.26; H 2.63 -1.31 1.85; H 1.81 -0.66 -0.34; Si -0.53 -1.61 2.02; H 0.01 -1.38 3.38; H -0.88 -3.04 1.81; H -1.77 -0.80 1.86"}], "lowest_complexes_found": [{"what": "the reactants' complex", "enthalpy_over_the_free_reactants_at_298_K_kJ_mol": {"ωB97M-V": -137.7, "PW6B95-D3(BJ)": -133.5, "PBE0-D3(BJ)": -141.4, "r²SCAN-D4": -140.5, "range": "7.9 kJ/mol, 6% of their mean size", "signs": "agree"}, "entropy_at_298_K_J_mol_K": -158.4, "parting": ["Si–Si 2.33 Å, order 0.94"], "forming": ["Pt–Si 3.50 Å, order 0.00", "Pt–Si 2.40 Å, order 0.60"], "other_bonds_between_the_two": ["Pt–H 1.60 Å, order 0.57"], "charge_on_the_first_reactants_atoms_e": -0.06}]}], "rates": {"°C": [100, 200, 300, 400], "log10_rate_constant_cm3_per_molecule_and_s": {"ωB97M-V": [-9.5, -9.5, -9.4, -9.5], "PW6B95-D3(BJ)": [-9.5, -9.5, -9.4, -9.5], "PBE0-D3(BJ)": [-9.5, -9.5, -9.4, -9.5], "r²SCAN-D4": [-9.5, -9.5, -9.4, -9.6], "CCSD(T)": [-9.5, -9.5, -9.4, -9.6], "range": [0.0, 0.0, 0.0, 0.1]}, "ωB97M-V_log10_chance_per_collision": [0.0, 0.0, 0.0, -0.1], "ωB97M-V_limited_at_300_°C_by": "the reactants' meeting, so this is only a ceiling, and the need to line up can make the real rate far lower", "ωB97M-V_tunnelling_factor_at_the_highest_saddle": [1.0, 1.0, 1.0, 1.0]}, "doubts": ["A single product has to lose its energy in collisions, so at a reactor's low pressure the rate can be far lower, or the product may fall apart in another way.", "Some of these results are doubtful; see the notes after them."], "notes_on_the_results": {"doubts": ["In ωB97X-D3(BJ) Pt(SiH3)2Cl2(CO) has a singlet form at least 64 kJ/mol lower, in which a new Cl–Si bond has formed and a ligand has left the Pt, so it may not last.", "Its highest saddle lies below the free reactants in electronic energy, where transition-state theory overstates the rate. No barrier was sought on the way into the complex before it."]}, "run_times": ["search over shapes, conformers and spins, with the learned potential OrbMol-v2, 3 runs (5 to 13 atoms): 16 to 38 s each on 4 vCPUs (AMD EPYC, Intel Xeon).", "ωB97X-D3(BJ) relaxations and vibrations, and single points in four functionals, in PySCF (5 atoms): 673 s on 16 vCPUs (AMD EPYC).", "ωB97X-D3(BJ) relaxations and vibrations, and single points in four functionals, in PySCF (8 atoms): 60 s on 4 vCPUs (AMD EPYC).", "ωB97X-D3(BJ) relaxations and vibrations, and single points in four functionals, in PySCF (13 atoms): 1,957 s on 8 vCPUs (AMD EPYC).", "search for a reaction's path, with the learned potential OrbMol-v2, 2 runs (13 atoms): 170 to 289 s each on 16 vCPUs (Intel Xeon).", "ωB97X-D3(BJ) saddle search and vibrations, and single points in four functionals, in PySCF (13 atoms): 3,215 s on 8 vCPUs (AMD EPYC).", "ωB97X-D3(BJ) relaxation of a complex, its vibrations, and single points in four functionals, in PySCF (13 atoms): 1,071 s on 8 vCPUs (AMD EPYC).", "CCSD(T) in a triple-zeta basis, and MP2 in that and a quadruple-zeta one, in PySCF, 2 runs (13 atoms): 2,883 to 2,970 s each on 16 vCPUs (AMD EPYC).", "CCSD(T) in a triple-zeta basis, and MP2 in that and a quadruple-zeta one, in PySCF (5 atoms): 563 s on 8 vCPUs (AMD EPYC).", "CCSD(T) in a triple-zeta basis, and MP2 in that and a quadruple-zeta one, in PySCF (8 atoms): 59 s on 4 vCPUs (AMD EPYC)."]}